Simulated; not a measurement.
{"material": "Pmn2₁ Ag₃PS₄(010) on Fm-3m CaF₂(111)", "family": "junctions of semiconductors and insulators", "design": {"substrate": "CaF2", "film": "Ag3PS4", "fit": 1}, "method": "One abrupt interface between two stoichiometric slabs in vacuum, at 0 K, with the film strained to the substrate. Indices are on the axes of each space group's standard setting. Each crystal was relaxed beforehand in r²SCAN+rVV10 in VASP. The learned potential PET-MAD ranked its faces and endings, and with D3 chose the arrangement, and but for magnetic metals and some other magnets set the film's thinning and inner displacements and each slab's far face, which DFT holds as they are. r²SCAN+rVV10 in our DFT code (PAW, 480 eV, dipole correction) relaxed up to 6 Å on each side of the interface, and the same atoms of each slab alone, for up to three pairs of endings. The values are those of the pair with the highest work of separation less the cost of its two cuts, which is the potential's less what the bare slabs gain in DFT. Band edges are those of the unstrained bulk crystals in HSE06, plus any spin–orbit shift from r²SCAN in VASP, lined up by the atoms' potentials in each slab's middle, and followed to the interface along any field there.", "check_against_measurements": {"summary": "The valence offsets were compared with published measurements on 103 pairs, whatever face was measured, and the conduction offsets on 40, many of them derived from measured gaps. They were 0.91 and 0.93 eV off (root mean square). Half of the valence offsets were within 0.38 eV, but 19 missed by over 1 eV, and the worst by 3.9 eV. Sorted afterwards, those with a face that is said to be made neutral by a partly filled plane, or with a warning of a field, did no better than predicting no change, and those with a gap of over 6 eV were about 1.2 eV off. The work and the dipole are unchecked. About a fifth of the library was added after this comparison: most of its magnets, ordered alloys and semimetals, every crystal of over 24 atoms, and those with Pr, Nd or a noble gas.", "properties": {"valence offset": {"bar": "missed, with a mean error in a change of 0.92 eV, against a bar of 0.35 and 1.76 for predicting no change", "least_change_taken_as_resolved": "0.95 eV"}, "conduction offset": {"bar": "missed, with a mean error in a change of 0.70 eV, against a bar of 0.35 and 1.42 for predicting no change", "least_change_taken_as_resolved": "0.95 eV"}}}, "known_limit": "Our DFT code often warns that a k-mesh, which is shifted off Γ, lacks the crystal's symmetry. For 107 bulk crystals with that warning, the HSE06 gaps were within 0.1 eV of VASP's. Its effect on the slabs is untested.", "warnings": ["Nothing tests how far the two crystals would react in time, or whether this interface could be grown. Other faces, endings or oxygen contents can give very different values."], "substrate": {"formula": "CaF2", "space_group": "Fm-3m", "lattice_lengths_A": [5.427, 5.427, 5.427], "face": "(111)", "cells_in_the_ending": 1, "outer_planes_before_relaxing": "F, Ca at 0.8 Å, F at 1.6 Å", "on_the_relaxed_bare_face": "each element's outermost atom lies at a depth of 0.0 Å for F and 0.8 Å for Ca", "hse06_gap_eV": 9.49, "r2scan_rvv10_gap_without_spin_orbit_coupling_eV": 7.94, "spin_orbit_coupling_included": false, "bare_ionisation_energy_eV": 9.65, "bare_electron_affinity_eV": 0.16}, "film": {"formula": "Ag3PS4", "space_group": "Pmn2_1", "lattice_lengths_A": [7.557, 6.855, 6.489], "face": "(010)", "cells_in_the_ending": 1, "outer_planes_before_relaxing": "S₂, Ag₂ at 0.3 Å, PS at 1.0 Å, Ag at 1.4 Å", "on_the_relaxed_bare_face": "each element's outermost atom lies at a depth of 0.0 Å for S, 0.9 Å for Ag and 1.0 Å for P", "note": "The lattice lengths are the unstrained crystal's, and the bare levels the strained film's.", "hse06_gap_eV": 2.3, "r2scan_rvv10_gap_without_spin_orbit_coupling_eV": 1.55, "spin_orbit_coupling_included": true, "bare_ionisation_energy_eV": 6.14, "bare_electron_affinity_eV": 3.85}, "fit": "1 cell of Ag₃PS₄(010) on 4 of CaF₂(111), with [001] along [1-21], in 51.0 Å² and 136 atoms; the film is strained by +2.4% and +1.6% in the plane and −2.2% along its normal", "values": {"valence_offset_eV": 3.96, "conduction_offset_eV": -3.24, "work_of_separation_J_per_m2": 0.36, "shortest_distance_across_A": 2.6, "interface_dipole_eV": 0.45, "alignment": "straddling (type I), with the lower conduction edge in Ag₃PS₄ and the higher valence edge in Ag₃PS₄"}, "standard_errors": {}, "definitions": {"valence_offset_eV": "The film's valence edge less the substrate's.", "conduction_offset_eV": "The film's conduction edge less the substrate's.", "work_of_separation_J_per_m2": "The energy to part the interface into two relaxed slabs, with the film still strained.", "shortest_distance_across_A": "The shortest distance between an atom of the substrate and one of the film.", "interface_dipole_eV": "How far joining raises the film's levels against the substrate's, from where a common vacuum level puts them."}, "search": ["the learned potential PET-MAD, with D3's dispersion, relaxed 32 placings, and has a work of separation of 0.39 J/m² for this one", "CaF₂ ends, before relaxing and in one cell of its face, in F, Ca at 0.8 Å, F at 1.6 Å", "Ag₃PS₄ ends, before relaxing and in one cell of its face, in S₂, Ag₂ at 0.3 Å, PS at 1.0 Å, Ag at 1.4 Å"], "other_endings": [], "bonding": "shortest distance across 2.60 Å (Ag–F, the film's atom first); contacts within 1.17 times their covalent radii and 0.7 Å of both atoms' shortest: S–Ca 3.9 per nm² at 3.02–3.03 Å", "structure": {"cell_A": [[0.0, 6.647, 0.0], [-7.675, 0.0, 0.0], [0.0, 0.0, 57.6]], "symbols": "F Ca F F Ca F F Ca F F Ca F F Ca F F Ca F F Ca F F Ca F F Ca F F Ca F F Ca F F Ca F F Ca F F Ca F F Ca F F Ca F F Ca F F Ca F F Ca F F Ca F F Ca F F Ca F F Ca F F Ca F S S Ag Ag P S Ag S S Ag S P Ag Ag S S S S Ag Ag P S Ag S S Ag S P Ag Ag S S S S Ag Ag P S Ag S S Ag S P Ag Ag S S S S Ag Ag P S Ag S S Ag S P Ag Ag S S", "substrate_atoms": 72, "positions_from_the_learned_potential_A": [[-3.83, 0.0, 6.7], [-1.92, 1.11, 7.51], [-3.83, 2.22, 8.3], [-1.92, 1.11, 9.84], [-3.84, 2.21, 10.62], [-3.84, 6.64, 11.41], [-3.84, 2.22, 12.98], [-3.84, 0.0, 13.77], [-1.92, 1.11, 14.55], [-3.84, 0.0, 16.12], [-1.92, 1.11, 16.9], [-3.84, 2.22, 17.68], [-1.92, 1.12, 19.27], [-3.84, 2.22, 20.03], [-3.84, 0.01, 20.81], [-3.84, 2.19, 22.41], [-3.84, 6.63, 23.12], [-1.95, 1.04, 24.09], [-5.75, 3.33, 6.7], [-3.84, 4.43, 7.51], [-5.75, 5.54, 8.3], [-3.84, 4.43, 9.84], [-5.76, 5.54, 10.62], [-5.76, 3.32, 11.41], [-5.76, 5.54, 12.98], [-5.76, 3.32, 13.77], [-3.84, 4.43, 14.55], [-5.76, 3.32, 16.12], [-3.84, 4.43, 16.9], [-5.76, 5.54, 17.68], [-3.84, 4.42, 19.27], [-5.76, 5.54, 20.02], [-5.76, 3.32, 20.86], [-5.74, 5.57, 22.36], [-5.76, 3.35, 23.17], [-3.84, 4.45, 23.95], [-7.67, 0.0, 6.7], [-5.75, 1.11, 7.51], [-7.67, 2.22, 8.3], [-5.76, 1.11, 9.84], [-0.0, 2.21, 10.62], [-7.67, 6.64, 11.41], [-7.67, 2.22, 12.98], [0.0, 0.0, 13.77], [-5.76, 1.11, 14.55], [0.0, 0.0, 16.12], [-5.76, 1.11, 16.9], [-7.67, 2.22, 17.68], [-5.76, 1.12, 19.27], [-0.0, 2.21, 20.04], [-0.0, 6.64, 20.83], [-0.0, 2.17, 22.43], [-0.0, 6.63, 23.15], [-5.73, 1.04, 24.09], [-1.91, 3.33, 6.7], [-7.67, 4.43, 7.51], [-1.91, 5.54, 8.3], [-7.67, 4.43, 9.84], [-1.92, 5.54, 10.62], [-1.92, 3.32, 11.41], [-1.92, 5.54, 12.98], [-1.92, 3.32, 13.77], [-7.67, 4.43, 14.55], [-1.92, 3.32, 16.12], [-7.67, 4.43, 16.9], [-1.92, 5.54, 17.68], [-0.0, 4.43, 19.27], [-1.92, 5.54, 20.02], [-1.92, 3.32, 20.86], [-1.94, 5.57, 22.36], [-1.92, 3.35, 23.17], [-0.0, 4.47, 23.81], [-5.52, 0.31, 50.9], [-2.17, 0.31, 50.9], [-5.81, 4.71, 49.98], [-1.89, 4.71, 49.98], [-3.85, 0.94, 49.89], [-3.85, 3.0, 49.95], [-0.01, 0.65, 49.51], [-0.02, 3.37, 49.06], [-3.84, 0.13, 47.97], [-3.85, 4.15, 47.63], [-0.02, 6.29, 47.16], [-0.01, 4.24, 47.19], [-5.62, 1.11, 46.53], [-2.09, 1.13, 46.5], [-6.0, 3.57, 46.21], [-1.71, 3.59, 46.2], [-5.54, 0.26, 44.07], [-2.16, 0.24, 44.07], [-5.95, 4.47, 43.79], [-1.77, 4.41, 43.77], [-3.85, 0.92, 43.08], [-3.87, 2.97, 43.11], [-7.67, 0.75, 42.75], [-7.67, 3.37, 42.35], [-3.84, 0.05, 41.21], [-3.83, 4.07, 40.82], [-0.04, 6.29, 40.46], [-0.01, 4.25, 40.49], [-5.61, 1.09, 39.8], [-2.11, 1.15, 39.77], [-6.0, 3.57, 39.5], [-1.71, 3.59, 39.5], [-5.54, 0.26, 37.37], [-2.16, 0.24, 37.36], [-5.95, 4.47, 37.08], [-1.77, 4.41, 37.06], [-3.85, 0.92, 36.37], [-3.87, 2.97, 36.4], [-7.67, 0.75, 36.04], [-7.67, 3.37, 35.65], [-3.84, 0.05, 34.51], [-3.83, 4.07, 34.12], [-0.04, 6.29, 33.76], [-0.01, 4.25, 33.78], [-5.61, 1.09, 33.09], [-2.11, 1.15, 33.07], [-6.0, 3.57, 32.8], [-1.71, 3.59, 32.79], [-5.54, 0.26, 30.66], [-2.16, 0.24, 30.65], [-5.86, 4.47, 30.37], [-1.83, 4.46, 30.33], [-3.85, 0.92, 29.68], [-3.85, 2.95, 29.79], [-0.03, 0.85, 29.23], [-7.67, 3.43, 29.03], [-3.85, 0.11, 27.77], [-3.85, 4.2, 27.59], [-0.0, 6.25, 26.99], [-0.01, 4.18, 27.1], [-5.76, 1.17, 26.61], [-1.93, 1.17, 26.62], [-5.94, 3.58, 26.21], [-1.75, 3.58, 26.21]], "relaxed_positions_A": [[-3.83, 0.0, 6.7], [-1.92, 1.11, 7.51], [-3.83, 2.22, 8.3], [-1.92, 1.11, 9.84], [-3.84, 2.21, 10.62], [-3.84, 6.64, 11.41], [-3.84, 2.22, 12.98], [-3.84, 0.0, 13.77], [-1.92, 1.11, 14.55], [-3.84, 0.0, 16.12], [-1.92, 1.11, 16.9], [-3.84, 2.22, 17.68], [-1.92, 1.11, 19.25], [-3.84, 2.22, 20.03], [-3.84, 0.01, 20.79], [-3.84, 2.19, 22.38], [-3.84, 6.62, 23.12], [-1.95, 1.05, 24.04], [-5.75, 3.33, 6.7], [-3.84, 4.43, 7.51], [-5.75, 5.54, 8.3], [-3.84, 4.43, 9.84], [-5.76, 5.54, 10.62], [-5.76, 3.32, 11.41], [-5.76, 5.54, 12.98], [-5.76, 3.32, 13.77], [-3.84, 4.43, 14.55], [-5.76, 3.32, 16.12], [-3.84, 4.43, 16.9], [-5.76, 5.54, 17.68], [-3.84, 4.42, 19.25], [-5.76, 5.54, 20.02], [-5.76, 3.32, 20.83], [-5.73, 5.57, 22.34], [-5.76, 3.34, 23.15], [-3.84, 4.43, 23.9], [-7.67, 0.0, 6.7], [-5.75, 1.11, 7.51], [-7.67, 2.22, 8.3], [-5.76, 1.11, 9.84], [-0.0, 2.21, 10.62], [-7.67, 6.64, 11.41], [-7.67, 2.22, 12.98], [0.0, 0.0, 13.77], [-5.76, 1.11, 14.55], [0.0, 0.0, 16.12], [-5.76, 1.11, 16.9], [-7.67, 2.22, 17.68], [-5.76, 1.11, 19.25], [-0.0, 2.21, 20.04], [-0.0, 6.64, 20.81], [-0.0, 2.16, 22.39], [-0.0, 6.63, 23.15], [-5.73, 1.05, 24.04], [-1.91, 3.33, 6.7], [-7.67, 4.43, 7.51], [-1.91, 5.54, 8.3], [-7.67, 4.43, 9.84], [-1.92, 5.54, 10.62], [-1.92, 3.32, 11.41], [-1.92, 5.54, 12.98], [-1.92, 3.32, 13.77], [-7.67, 4.43, 14.55], [-1.92, 3.32, 16.12], [-7.67, 4.43, 16.9], [-1.92, 5.54, 17.68], [-0.0, 4.42, 19.25], [-1.92, 5.54, 20.02], [-1.92, 3.32, 20.83], [-1.94, 5.57, 22.34], [-1.92, 3.34, 23.15], [-0.0, 4.46, 23.74], [-5.52, 0.3, 50.88], [-2.17, 0.3, 50.88], [-5.81, 4.7, 49.96], [-1.89, 4.7, 49.96], [-3.84, 0.93, 49.87], [-3.85, 2.99, 49.93], [-0.0, 0.65, 49.5], [-0.01, 3.36, 49.05], [-3.84, 0.12, 47.95], [-3.85, 4.14, 47.61], [-0.01, 6.28, 47.14], [-0.01, 4.23, 47.17], [-5.62, 1.1, 46.51], [-2.08, 1.12, 46.48], [-5.99, 3.56, 46.19], [-1.7, 3.58, 46.18], [-5.54, 0.25, 44.06], [-2.16, 0.23, 44.05], [-5.94, 4.46, 43.77], [-1.76, 4.4, 43.75], [-3.85, 0.91, 43.06], [-3.87, 2.96, 43.09], [-7.67, 0.75, 42.73], [-7.67, 3.36, 42.34], [-3.83, 0.04, 41.19], [-3.83, 4.07, 40.81], [-0.04, 6.28, 40.45], [-0.01, 4.24, 40.47], [-5.6, 1.08, 39.78], [-2.11, 1.14, 39.75], [-5.99, 3.56, 39.48], [-1.7, 3.58, 39.48], [-5.54, 0.25, 37.35], [-2.16, 0.23, 37.34], [-5.94, 4.46, 37.07], [-1.76, 4.4, 37.04], [-3.85, 0.91, 36.35], [-3.87, 2.96, 36.39], [-7.67, 0.75, 36.03], [-7.67, 3.36, 35.63], [-3.83, 0.04, 34.49], [-3.83, 4.07, 34.1], [-0.04, 6.28, 33.74], [-0.01, 4.24, 33.77], [-5.6, 1.08, 33.08], [-2.11, 1.14, 33.05], [-5.99, 3.56, 32.78], [-1.7, 3.58, 32.77], [-5.54, 0.25, 30.64], [-2.16, 0.23, 30.64], [-5.87, 4.46, 30.37], [-1.82, 4.45, 30.34], [-3.85, 0.91, 29.66], [-3.85, 2.95, 29.75], [-0.01, 0.84, 29.26], [-7.67, 3.43, 29.0], [-3.85, 0.08, 27.76], [-3.84, 4.17, 27.52], [-0.01, 6.27, 26.98], [-0.0, 4.21, 27.08], [-5.75, 1.22, 26.63], [-1.95, 1.21, 26.64], [-5.94, 3.61, 26.16], [-1.74, 3.6, 26.16]], "largest_force_eV_per_A": 0.005}, "run_times": ["structure search with the learned potential PET-MAD and D3 (136 atoms): 210 s on 16 vCPUs (Intel Xeon).", "r²SCAN+rVV10 potentials and edges of a bulk crystal in our DFT code, 2 runs (3 to 16 atoms): 9 to 18 s each on 16 vCPUs (Intel Xeon).", "HSE06 band edges of a bulk crystal in our DFT code, 2 runs (3 to 16 atoms): 5 to 8 s each on 16 vCPUs (AMD EPYC, Intel Xeon).", "r²SCAN+rVV10 relaxation of a slab in our DFT code, 3 runs (64 to 136 atoms): 51 to 614 s each on 16 vCPUs (AMD EPYC).", "r²SCAN+rVV10 single point of a slab in our DFT code, 3 runs (64 to 136 atoms): 38 to 200 s each on 16 vCPUs (AMD EPYC)."]}